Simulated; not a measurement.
{"reaction": "Hf(CH3O)(MeCp)2(CH3) + cyclo[OSiH2OSiH2OSiH2] → Hf(OSiH2OSiH2OSiH2CH3)(CH3O)(MeCp)2", "site": "cyclo[OSiH2OSiH2OSiH2] stands for a siloxane ring of three Si. The surface is silica.", "what": "Exchange, which opens the ring. It breaks Hf–C and Si–O, and makes Hf–O and Si–C.", "abbreviations": {"MeCp": "methylcyclopentadienyl, C6H7"}, "about": "In area-selective deposition, unwanted growth often starts at a few sites or flaws of the surface that should stay bare. This is one first reaction at such a site, of a precursor, a fragment of one, an inhibitor, a co-reactant or a by-product. The second reactant is a small molecule that stands for one site of a surface, and its other groups only cap the bonds that would go on into the solid. It's free in the gas, so it lacks the solid's stiffness, crowding and neighbouring sites, and a cap that bends round and binds can set a value or a trend. Each molecule is taken as a monomer, though some dimerise, as many of Al's do. The entropies and rates are those of two free molecules, so they don't give a chance of sticking to a surface. The reaction was listed by rule, so the same pair may react faster in another way, and its molecules may never have been made. A complex may be held by a cap, and needn't be the lowest. Formulas show which atoms were joined at the start, and no multiple bonds.", "method": {"program": "PySCF 2.15.1, in Gaussian basis sets with density fitting. Elements beyond Kr have scalar-relativistic core potentials, and lighter ones no relativity.", "search": "The learned potential OrbMol-v2 searched each molecule's shapes, conformers and spins. It sought the path from random guesses with the bonds half made, and by drawing the free molecules together, and followed each saddle down on both sides. Isomers of one complex are taken to interconvert freely.", "structures": "The lowest few forms of each molecule and the lowest path's saddles were relaxed in ωB97X-D3(BJ), in def2-TZVP with def2-SVP on C and H. So were that path's intermediates, and the reactants' complex and the deepest one where the potential binds them by over 34 kJ/mol, in one whole spin. That functional also gave the harmonic vibrations (by finite differences), the dipoles, the Mayer bond orders and the Hirshfeld charges, whose free atoms are spherical, spin-restricted Hartree–Fock ones.", "energies": "Single points on those structures in def2-TZVPD, with no counterpoise correction. ωB97M-V is the main method, and each molecule has the spin that is lowest in it. Open shells are unrestricted, and so is a singlet saddle, pair's complex or molecule with a partly filled d shell, where ωB97X-D3(BJ) finds that lower. Those states were tested for stability only in that functional, from which the others start. The d⁰ molecules of Cr, Ru and Os were tested too, unless a doubt says otherwise, but are taken as open shells only where all four functionals prefer that by 8 kJ/mol or more, since exact exchange favours it. Other singlet molecules are restricted and untested. r²SCAN has no exact exchange, and usually puts barriers too low. Spin–orbit coupling is left out, but for the levels of free O, OH and halogen atoms, which are from separate first-order PBE0 runs in our DFT code.", "thermal_terms": "Ideal gases at 1 bar, of rigid rotors with unscaled harmonic vibrations, each in one conformer. The entropy of modes under about 100 cm⁻¹ is damped by Grimme's formula. All the methods share these terms.", "rates": "Transition-state theory from the free reactants over each saddle, with Eckart's tunnelling. That is in series with their meeting, as hard spheres 5 Å across, and with the products' parting, by detailed balance with such a meeting (or for a single product, with its falling apart at kT/h). They're forward rates, in the limit of high pressure, with any complex in a steady state. An error of 10 kJ/mol changes one eightfold at 300 °C. The shared entropies' error can be tenfold too, and isn't in the spread."}, "known_errors": ["Against measurements on small molecules, ωB97M-V missed three of our five marks. Its reaction enthalpies are off by 7 kJ/mol on average (8%) in 27 cases with no transition metal, which passed, and by 20 (24%) in 14 with one, which missed. Its 16 rates of abstraction are off threefold on average, which passed. Its 12 other rates are off twentyfold, and their changes between like cases by 106%, which missed. The worst are its only two of transition metals: Ti(NMe2)4 with NH3 is ten million times too slow, for no known reason, and Fe(CO)4 with H2, which changes spin, 20,000 times too fast. Its 20 activation energies are off by 7 kJ/mol (42%), which missed. In that order CCSD(T), which lacks that Ti case, is off by 6%, 16%, elevenfold, eightfold and 21%. Four more cases have no calculated rate. Nearly all the rates are of silanes and germanes, and none is of Mo, W, Ru, Rh or Ir, nor of an exchange between centres, a silylation, an addition to an oxo or a transfer of O.", "In 47 random cases with a rate, most of them small, a separate search from other random starts gave one over ten times higher in 1 (2%), by 300,000 times, and over ten times lower in 2.", "DFT refines only the potential's lowest saddle for a stage, unless that fails. ", "No site's model was checked against a measurement on a surface. So a small difference between two sites may be chance."], "molecules": {"Hf(CH3O)(MeCp)2(CH3)": {"spin": "singlet", "reacting_bonds": ["Hf–C 2.27 Å, order 1.07"], "charges_e": ["Hf +0.56"], "dipole_D": 1.67, "symmetry_number": 1}, "cyclo[OSiH2OSiH2OSiH2]": {"spin": "singlet", "reacting_bonds": ["Si–O 1.64 Å, order 1.11"], "charges_e": ["Si +0.51"], "dipole_D": 0.0, "symmetry_number": 6}, "Hf(OSiH2OSiH2OSiH2CH3)(CH3O)(MeCp)2": {"spin": "singlet", "reacting_bonds": ["Hf–O 2.01 Å, order 0.84", "Si–C 1.86 Å, order 1.14"], "charges_e": ["Hf +0.63", "Si +0.42"], "dipole_D": 2.87, "symmetry_number": 1}}, "the_parted_bond_in_the_product": "Hf–C 6.39 Å, order 0.00", "reaction_enthalpy_at_298_K_kJ_mol": {"ωB97M-V": -106.3, "PW6B95-D3(BJ)": -112.1, "PBE0-D3(BJ)": -108.0, "r²SCAN-D4": -105.7, "range": "6.4 kJ/mol, 6% of their mean size", "signs": "agree"}, "of_which_zero_point_kJ_mol": 4.1, "reaction_entropy_at_298_K_J_mol_K": -169.1, "ωB97M-V_reaction_free_energy_at_1_bar_kJ_mol": {"100 °C": -42.2, "200 °C": -23.8, "300 °C": -5.5, "400 °C": 12.8}, "paths": [{"whole_spin": "singlet", "tries": 224, "path": "The lowest found. A lower one may exist.", "stages": [{"saddle_between": "the reactants' complex and an intermediate with both the old and the new bonds, by descents in DFT", "imaginary_mode_cm-1": "117i", "enthalpy_over_the_free_reactants_at_298_K_kJ_mol": {"ωB97M-V": 79.0, "PW6B95-D3(BJ)": 67.7, "PBE0-D3(BJ)": 83.0, "r²SCAN-D4": 87.3, "range": "19.6 kJ/mol, 25% of their mean size", "signs": "agree"}, "of_which_zero_point_kJ_mol": 10.0, "entropy_at_298_K_J_mol_K": -224.3, "parting": ["Hf–C 2.39 Å, order 0.67", "Si–O 1.70 Å, order 0.84"], "forming": ["Hf–O 2.44 Å, order 0.20", "Si–C 2.38 Å, order 0.44"], "charge_on_the_first_reactants_atoms_e": 0.14, "structure_Å": "Hf 0.00 0.00 0.00; C -0.26 -2.37 0.21; H -0.16 -3.36 0.67; H 0.14 -2.51 -0.81; H -1.35 -2.25 0.11; C 1.33 -0.22 -3.37; H 0.46 0.30 -3.78; H 1.12 -1.29 -3.36; H 2.19 -0.04 -4.04; C 1.65 0.28 -1.99; C 1.33 1.55 -1.46; H 0.76 2.33 -1.98; C 1.90 1.66 -0.16; H 1.87 2.53 0.49; C 2.55 0.44 0.12; H 3.13 0.21 1.00; C 2.35 -0.43 -0.99; H 2.73 -1.45 -1.07; C -2.08 -0.66 2.92; H -2.23 -1.68 2.53; H -2.98 -0.38 3.48; H -1.24 -0.70 3.63; C -1.82 0.32 1.82; C -0.98 1.47 1.87; H -0.41 1.79 2.73; C -1.12 2.18 0.65; H -0.61 3.11 0.39; C -2.04 1.48 -0.16; H -2.33 1.75 -1.17; C -2.46 0.34 0.56; H -3.16 -0.42 0.20; C -2.01 -1.02 -2.29; H -2.28 -2.00 -1.85; H -1.87 -1.17 -3.37; H -2.89 -0.35 -2.16; O -0.87 -0.49 -1.71; O 2.11 -2.47 3.53; Si 3.52 -1.75 3.88; H 4.62 -2.17 2.98; H 3.88 -1.96 5.30; O 3.24 -0.13 3.61; Si 1.73 0.39 3.26; H 1.85 1.75 2.71; H 0.87 0.39 4.47; O 1.01 -0.61 2.13; Si 1.12 -2.30 2.15; H 2.05 -2.87 1.15; H -0.05 -2.99 2.73"}]}], "rates": {"°C": [100, 200, 300, 400], "log10_rate_constant_cm3_per_molecule_and_s": {"ωB97M-V": [-29.1, -26.5, -24.7, -23.5], "PW6B95-D3(BJ)": [-27.5, -25.3, -23.7, -22.6], "PBE0-D3(BJ)": [-29.7, -26.9, -25.1, -23.8], "r²SCAN-D4": [-30.3, -27.4, -25.5, -24.1], "range": [2.8, 2.1, 1.8, 1.5]}, "ωB97M-V_log10_chance_per_collision": [-19.4, -16.9, -15.2, -14.0], "ωB97M-V_limited_at_300_°C_by": "a saddle", "ωB97M-V_tunnelling_factor_at_the_highest_saddle": [1.0, 1.0, 1.0, 1.0]}, "doubts": ["Some of these results are doubtful; see the notes after them."], "notes_on_the_results": {"doubts": ["In DFT the singlet path stops at an intermediate, and the rest of the way wasn't followed, so a higher saddle may have been missed."]}, "run_times": ["search over shapes, conformers and spins, with the learned potential OrbMol-v2, 2 runs (36 to 48 atoms): 297 to 958 s each on 16 vCPUs (AMD EPYC).", "ωB97X-D3(BJ) relaxations and vibrations, and single points in four functionals, in PySCF (36 atoms): 8,254 s on 16 vCPUs (AMD EPYC).", "search over shapes, conformers and spins, with the learned potential OrbMol-v2 (12 atoms): 23 s on 4 vCPUs (Intel Xeon).", "ωB97X-D3(BJ) relaxations and vibrations, and single points in four functionals, in PySCF (12 atoms): 376 s on 8 vCPUs (AMD EPYC).", "ωB97X-D3(BJ) relaxations and vibrations, and single points in four functionals, in PySCF (48 atoms): 21,722 s on 32 vCPUs (AMD EPYC).", "search for a reaction's path, with the learned potential OrbMol-v2 (48 atoms): 5,479 s on 16 vCPUs (AMD EPYC).", "ωB97X-D3(BJ) saddle search and vibrations, and single points in four functionals, in PySCF (48 atoms): 41,232 s on 32 vCPUs (AMD EPYC).", "search for a reaction's path, with the learned potential OrbMol-v2 (48 atoms): 1,954 s on 32 vCPUs (Intel Xeon)."]}